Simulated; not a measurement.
{"series": "Core-level shifts of the host's atoms around a guest on a site of Si next to S on a site of Si in silicon", "what_changes": "the guest and the charge, and with them at times the shape or the kind of site", "about": "These values are gathered from the members' own records, and the series may have further members that aren't given here. A pair of members is compared in the methods that have both. The methods disagree on it if two put it in opposite orders, each by more than any stated margin, and it's otherwise too close to tell if one is within that margin. Signs are counted likewise. A percentage is null where the mean size is within the margin. Agreement between methods doesn't show that they're right.", "quantities": [{"quantity": "the Si 2p shift of the defect's own Si, or else of the one whose bonds it changes most, or if our count of bonds finds none, of the one within 5.5 Å that has the largest initial-state shift, against its own site in the perfect crystal (or, if it's on none, the mean of the sites), in eV", "methods_and_checks": ["Each is a ΔSCF shift in VASP, with a whole core hole, on r²SCAN's structure in a cell of 216 sites, and is positive for a higher binding energy. A small v is a vacancy. This method missed its lab check: r²SCAN's shifts of hosts' atoms were a mean 56% off those measured for the same bonds at surfaces, at interfaces and in films, mostly too large at charged defects and too small at neutral ones, and its shifts of guests were 89% off. That of Si–H in silicon had the wrong sign, and no metal's line was checked. In our tests on a few gas molecules, the frozen core of this PAW file for Si made Si 2p shifts about 10% larger than all-electron ΔSCF's in PySCF with bonds to F or Cl, and about 20% with bonds to O. With one k-point, atoms that should be alike beside a deep defect in silicon can differ in their places and shifts, and the most shifted of them is the one given. "], "members": [{"member": "Al_Si–S_Si(+1)", "note": "The Si is on or near a site of its own, 2.4 Å from the nearest part of the defect, and has 3 Si at 2.35 to 2.37 Å and 1 S at 2.39 Å. With the hole the lowest empty level lies only 0.16 eV in r²SCAN and 0.09 eV in PBEsol above the highest filled one, at this k-point, and the far atoms feel only part of the charge that they do of a hole in the perfect crystal (70% in r²SCAN and 56% in PBEsol). So some charge may have fallen towards that hole, or another final state may lie close by, and this shift is less sure.", "r²SCAN": 1.29, "HSE06": 1.4, "PBEsol": 1.14}, {"member": "As_Si–S_Si(+1)", "note": "The Si is on or near a site of its own, 2.3 Å from the nearest part of the defect, and has 1 S at 2.27 Å and 3 Si at 2.33 to 2.37 Å.", "r²SCAN": 1.18, "HSE06": 1.24, "PBEsol": 1.06}, {"member": "Au_Si–S_Si(-1)", "note": "The Si is on or near a site of its own, 2.3 Å from the nearest part of the defect, and has 3 Si at 2.32 to 2.34 Å and 1 Au at 2.34 Å. Another Si's initial-state shift in r²SCAN is the other way, +0.79 eV against this one's -1.00.", "r²SCAN": -1.04, "HSE06": -1.09, "PBEsol": -0.94}, {"member": "B_Si–S_Si(+1)", "note": "The Si is on or near a site of its own, 2.3 Å from the nearest part of the defect, and has 1 S at 2.33 Å and 3 Si at 2.35 to 2.37 Å. With the hole the lowest empty level lies only 0.13 eV in PBEsol above the highest filled one, at this k-point. So some charge may have fallen towards that hole, or another final state may lie close by, and this shift is less sure.", "r²SCAN": 1.22, "HSE06": 1.29, "PBEsol": 1.1}, {"member": "Bi_Si–S_Si(+1)", "note": "The Si is on or near a site of its own, 2.3 Å from the nearest part of the defect, and has 1 S at 2.30 Å and 3 Si at 2.34 to 2.37 Å.", "r²SCAN": 1.14, "HSE06": 1.22, "PBEsol": 1.02}, {"member": "C_Si–S_Si(0)", "note": "The Si is on or near a site of its own, 2.3 Å from the nearest part of the defect, and has 1 S at 2.31 Å and 3 Si at 2.33 to 2.37 Å.", "r²SCAN": 0.85, "HSE06": 0.93, "PBEsol": 0.74}, {"member": "Ga_Si–S_Si(+1)", "note": "The Si is on or near a site of its own, 2.4 Å from the nearest part of the defect, and has 3 Si at 2.35 to 2.37 Å and 1 S at 2.36 Å. With the hole the lowest empty level lies only 0.11 eV in PBEsol above the highest filled one, at this k-point, and the far atoms feel only part of the charge that they do of a hole in the perfect crystal (70% in PBEsol). So some charge may have fallen towards that hole, or another final state may lie close by, and this shift is less sure.", "r²SCAN": 1.28, "HSE06": 1.37, "PBEsol": 1.15}, {"member": "Ge_Si–S_Si(+2)", "note": "The Si is on or near a site of its own, 2.4 Å from the nearest part of the defect, and has 3 Si at 2.36 Å and 1 S at 2.40 Å. With the hole the lowest empty level lies only 0.10 eV in r²SCAN above the highest filled one, at this k-point, and the far atoms feel only part of the charge that they do of a hole in the perfect crystal (66% in r²SCAN). So some charge may have fallen towards that hole, or another final state may lie close by, and this shift is less sure.", "r²SCAN": 1.51, "HSE06": 1.64}, {"member": "Ge_Si–S_Si(0)", "note": "The Si is on or near a site of its own, 2.4 Å from the nearest part of the defect, and has 3 Si at 2.34 to 2.35 Å and 1 S at 2.36 Å. With the hole the far atoms feel only part of the charge that they do of a hole in the perfect crystal (72% in r²SCAN, 69% in HSE06 and 75% in PBEsol). So some charge may have fallen towards that hole, or another final state may lie close by, and this shift is less sure.", "r²SCAN": 0.45, "HSE06": 0.44, "PBEsol": 0.47}, {"member": "In_Si–S_Si(+1)", "note": "The Si is on or near a site of its own, 2.4 Å from the nearest part of the defect, and has 3 Si at 2.35 to 2.37 Å and 1 S at 2.36 Å. With the hole the lowest empty level lies only 0.11 eV in PBEsol above the highest filled one, at this k-point, and the far atoms feel only part of the charge that they do of a hole in the perfect crystal (66% in PBEsol). So some charge may have fallen towards that hole, or another final state may lie close by, and this shift is less sure.", "r²SCAN": 1.28, "HSE06": 1.38, "PBEsol": 1.14}, {"member": "N_Si–S_Si(+1)", "note": "The Si is on or near a site of its own, 2.3 Å from the nearest part of the defect, and has 1 S at 2.31 Å and 3 Si at 2.33 to 2.37 Å.", "r²SCAN": 1.15, "HSE06": 1.21, "PBEsol": 1.02}, {"member": "Pt_Si–S_Si(+2)", "note": "The Si is on or near a site of its own, 2.4 Å from the nearest part of the defect, and has 3 Si at 2.34 to 2.36 Å and 1 S at 2.35 Å. With the hole the lowest empty level lies only 0.14 eV in PBEsol above the highest filled one, at this k-point, and the far atoms feel only part of the charge that they do of a hole in the perfect crystal (75% in PBEsol). So some charge may have fallen towards that hole, or another final state may lie close by, and this shift is less sure.", "r²SCAN": 1.41, "HSE06": 1.52, "PBEsol": 1.27}, {"member": "Pt_Si–S_Si(-2)", "note": "The Si is on or near a site of its own, 2.1 Å from the nearest part of the defect, and has 1 S at 2.10 Å, 2 Si at 2.34 to 2.35 Å and 1 Pt at 2.41 Å.", "r²SCAN": -0.39, "HSE06": -0.39, "PBEsol": -0.37}, {"member": "S_Si–S_Si(+2)", "note": "The Si is on or near a site of its own, 2.3 Å from the nearest part of the defect, and has 1 S at 2.29 Å and 3 Si at 2.33 to 2.37 Å.", "r²SCAN": 1.4, "HSE06": 1.46, "PBEsol": 1.27}, {"member": "S_Si–S_Si(0)", "note": "The Si is on or near a site of its own, 2.3 Å from the nearest part of the defect, and has 1 S at 2.30 Å and 3 Si at 2.33 to 2.35 Å. With the hole the far atoms feel only part of the charge that they do of a hole in the perfect crystal (56% in r²SCAN, 50% in HSE06 and 64% in PBEsol). So some charge may have fallen towards that hole, or another final state may lie close by, and this shift is less sure.", "r²SCAN": 0.35, "HSE06": 0.34, "PBEsol": 0.37}], "agreement": {"margin": 0.1, "all methods": {"on_each_member's_sign": {"agree": 15, "disagree": 0}, "on_each_pair's_order": {"agree": 84, "disagree": 0, "too_close_to_tell": 21}}, "HSE06 against r²SCAN": {"on_each_member's_sign": {"agree": 15, "disagree": 0}, "on_each_pair's_order": {"agree": 85, "disagree": 0, "too_close_to_tell": 20}, "mean_difference": 0.0587, "mean_absolute_difference_as_percent_of_the_mean_size": 6.4, "mean_absolute_difference_in_changes_between_members_as_percent_of_their_mean_size": 8.0}, "PBEsol against r²SCAN": {"on_each_member's_sign": {"agree": 14, "disagree": 0}, "on_each_pair's_order": {"agree": 74, "disagree": 0, "too_close_to_tell": 17}, "mean_difference": -0.0807, "mean_absolute_difference_as_percent_of_the_mean_size": 10.0, "mean_absolute_difference_in_changes_between_members_as_percent_of_their_mean_size": 11.2}}}]}